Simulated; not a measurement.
{"material": "Immm Sr₂PdO₃(001) on Fm-3m HfO₂(111)", "family": "junctions of semiconductors and insulators", "design": {"substrate": "HfO2 Fm-3m", "film": "Sr2PdO3", "fit": 1}, "method": "One abrupt interface between two stoichiometric slabs in vacuum, at 0 K, with the film strained to the substrate. Indices are on the axes of each space group's standard setting. Each crystal was relaxed beforehand in r²SCAN+rVV10 in VASP. The learned potential PET-MAD ranked its faces and endings, and with D3 chose the arrangement, and but for magnetic metals and some other magnets set the film's thinning and inner displacements and each slab's far face, which DFT holds as they are. r²SCAN+rVV10 in our DFT code (PAW, 480 eV, dipole correction) relaxed up to 6 Å on each side of the interface, and the same atoms of each slab alone, for up to three pairs of endings. The values are those of the pair with the highest work of separation less the cost of its two cuts, which is the potential's less what the bare slabs gain in DFT. Band edges are those of the unstrained bulk crystals in HSE06, plus any spin–orbit shift from r²SCAN in VASP, lined up by the atoms' potentials in each slab's middle, and followed to the interface along any field there.", "check_against_measurements": {"summary": "The valence offsets were compared with published measurements on 103 pairs, whatever face was measured, and the conduction offsets on 40, many of them derived from measured gaps. They were 0.91 and 0.93 eV off (root mean square). Half of the valence offsets were within 0.38 eV, but 19 missed by over 1 eV, and the worst by 3.9 eV. Sorted afterwards, those with a face that is said to be made neutral by a partly filled plane, or with a warning of a field, did no better than predicting no change, and those with a gap of over 6 eV were about 1.2 eV off. The work and the dipole are unchecked. About a fifth of the library was added after this comparison: most of its magnets, ordered alloys and semimetals, every crystal of over 24 atoms, and those with Pr, Nd or a noble gas.", "properties": {"valence offset": {"bar": "missed, with a mean error in a change of 0.92 eV, against a bar of 0.35 and 1.76 for predicting no change", "least_change_taken_as_resolved": "0.95 eV"}, "conduction offset": {"bar": "missed, with a mean error in a change of 0.70 eV, against a bar of 0.35 and 1.42 for predicting no change", "least_change_taken_as_resolved": "0.95 eV"}}}, "known_limit": "Our DFT code often warns that a k-mesh, which is shifted off Γ, lacks the crystal's symmetry. For 107 bulk crystals with that warning, the HSE06 gaps were within 0.1 eV of VASP's. Its effect on the slabs is untested.", "warnings": ["Nothing tests how far the two crystals would react in time, or whether this interface could be grown. Other faces, endings or oxygen contents can give very different values."], "substrate": {"formula": "HfO2", "space_group": "Fm-3m", "lattice_lengths_A": [5.038, 5.038, 5.038], "face": "(111)", "cells_in_the_ending": 1, "outer_planes_before_relaxing": "O, Hf at 0.7 Å, O at 1.5 Å, O at 2.9 Å", "on_the_relaxed_bare_face": "each element's outermost atom lies at a depth of 0.0 Å for O and 0.8 Å for Hf", "hse06_gap_eV": 5.43, "r2scan_rvv10_gap_without_spin_orbit_coupling_eV": 4.29, "spin_orbit_coupling_included": true, "bare_ionisation_energy_eV": 7.87, "bare_electron_affinity_eV": 2.43}, "film": {"formula": "Sr2PdO3", "space_group": "Immm", "lattice_lengths_A": [3.518, 3.992, 12.779], "face": "(001)", "cells_in_the_ending": 1, "outer_planes_before_relaxing": "SrO, PdO at 2.0 Å", "on_the_relaxed_bare_face": "each element's outermost atom lies at a depth of 0.0 Å for O, 0.2 Å for Sr and 2.0 Å for Pd", "note": "The lattice lengths are the unstrained crystal's, and the bare levels the strained film's.", "hse06_gap_eV": 2.03, "r2scan_rvv10_gap_without_spin_orbit_coupling_eV": 0.57, "spin_orbit_coupling_included": true, "bare_ionisation_energy_eV": 4.0, "bare_electron_affinity_eV": 1.97}, "fit": "3 cells of Sr₂PdO₃(001) on 4 of HfO₂(111), with [100] along [10-1], in 44.0 Å² and 156 atoms; the film is strained by +3.0% and +1.2% in the plane and −0.7% along its normal", "values": {"valence_offset_eV": 1.81, "conduction_offset_eV": -1.59, "work_of_separation_J_per_m2": 1.05, "shortest_distance_across_A": 1.97, "interface_dipole_eV": -2.05, "alignment": "straddling (type I), with the lower conduction edge in Sr₂PdO₃ and the higher valence edge in Sr₂PdO₃"}, "standard_errors": {}, "definitions": {"valence_offset_eV": "The film's valence edge less the substrate's.", "conduction_offset_eV": "The film's conduction edge less the substrate's.", "work_of_separation_J_per_m2": "The energy to part the interface into two relaxed slabs, with the film still strained.", "shortest_distance_across_A": "The shortest distance between an atom of the substrate and one of the film.", "interface_dipole_eV": "How far joining raises the film's levels against the substrate's, from where a common vacuum level puts them."}, "search": ["the learned potential PET-MAD, with D3's dispersion, relaxed 32 placings, and has a work of separation of 0.81 J/m² for this one", "HfO₂ ends, before relaxing and in one cell of its face, in O, Hf at 0.7 Å, O at 1.5 Å, O at 2.9 Å", "Sr₂PdO₃ ends, before relaxing and in one cell of its face, in SrO, PdO at 2.0 Å"], "other_endings": [], "bonding": "shortest distance across 1.97 Å (O–Hf, the film's atom first); contacts within 1.17 times their covalent radii and 0.7 Å of both atoms' shortest: O–Hf 2.3 per nm² at 1.97 Å, Sr–O 11.4 per nm² at 2.49–3.03 Å", "structure": {"cell_A": [[3.562, 0.0, 0.0], [0.0, 12.34, 0.0], [0.0, 0.0, 60.48]], "symbols": "O Hf O O Hf O O Hf O O Hf O O Hf O O Hf O O Hf O O Hf O O Hf O O Hf O O Hf O O Hf O O Hf O O Hf O O Hf O O Hf O O Hf O O Hf O O Hf O O Hf O O Hf O O Hf O O Hf O O Hf O O Hf O O Hf O O Hf O O Hf O O Sr Pd O Sr O O Sr Pd O Sr O O Sr Pd O Sr O O Sr Pd O Sr O O Sr Pd O Sr O O Sr Pd O Sr O O Sr Pd O Sr O O Sr Pd O Sr O O Sr Pd O Sr O O Sr Pd O Sr O O Sr Pd O Sr O O Sr Pd O Sr O", "substrate_atoms": 84, "positions_from_the_learned_potential_A": [[0.0, 2.06, 7.9], [3.56, 12.33, 8.7], [1.78, 1.03, 9.43], [0.0, 12.34, 10.83], [1.78, 1.03, 11.57], [3.56, 2.06, 12.3], [1.78, 1.03, 13.77], [0.0, 2.06, 14.5], [0.0, 0.0, 15.22], [0.0, 2.06, 16.68], [0.0, 0.0, 17.41], [1.78, 1.03, 18.13], [0.0, 0.0, 19.59], [1.78, 1.03, 20.31], [0.0, 2.06, 21.04], [1.79, 1.04, 22.57], [3.55, 2.06, 23.22], [0.04, 12.22, 24.02], [3.47, 1.96, 25.35], [0.11, 0.05, 26.17], [1.58, 1.33, 27.13], [1.78, 5.14, 7.9], [1.78, 3.08, 8.7], [0.0, 4.11, 9.43], [1.78, 3.08, 10.83], [3.56, 4.11, 11.57], [1.78, 5.14, 12.3], [3.56, 4.11, 13.77], [1.78, 5.14, 14.5], [1.78, 3.09, 15.22], [1.78, 5.14, 16.68], [1.78, 3.09, 17.41], [3.56, 4.11, 18.13], [1.78, 3.09, 19.59], [0.0, 4.11, 20.31], [1.78, 5.14, 21.04], [3.54, 4.07, 22.5], [1.77, 5.13, 23.19], [1.75, 3.13, 24.0], [1.77, 5.22, 25.36], [1.77, 3.13, 26.1], [3.56, 4.11, 26.81], [0.0, 8.23, 7.9], [3.56, 6.16, 8.7], [1.78, 7.2, 9.43], [0.0, 6.17, 10.83], [1.78, 7.2, 11.57], [3.56, 8.23, 12.3], [1.78, 7.2, 13.77], [0.0, 8.23, 14.5], [0.0, 6.17, 15.22], [0.0, 8.23, 16.68], [0.0, 6.17, 17.41], [1.78, 7.2, 18.13], [0.0, 6.17, 19.59], [1.78, 7.2, 20.31], [0.0, 8.23, 21.04], [1.78, 7.29, 22.56], [3.56, 8.26, 23.21], [3.55, 6.14, 23.9], [0.01, 8.17, 25.37], [3.54, 6.17, 25.99], [1.76, 7.17, 26.97], [1.78, 11.31, 7.9], [1.78, 9.25, 8.7], [0.0, 10.28, 9.43], [1.78, 9.25, 10.83], [3.56, 10.28, 11.57], [1.78, 11.31, 12.3], [3.56, 10.28, 13.77], [1.78, 11.31, 14.5], [1.78, 9.26, 15.22], [1.78, 11.31, 16.68], [1.78, 9.26, 17.41], [3.56, 10.28, 18.13], [1.78, 9.26, 19.59], [0.0, 10.28, 20.31], [1.78, 11.31, 21.04], [0.01, 10.25, 22.49], [1.8, 11.31, 23.21], [1.79, 9.38, 24.1], [1.84, 11.45, 25.66], [1.82, 9.2, 26.18], [0.08, 10.14, 27.03], [0.92, 6.18, 52.58], [2.7, 8.23, 52.42], [0.92, 6.18, 50.56], [0.92, 4.12, 50.62], [2.7, 4.12, 48.7], [0.93, 6.18, 48.52], [2.7, 4.12, 46.26], [0.92, 6.18, 46.09], [2.7, 4.12, 44.22], [2.7, 6.18, 44.22], [0.92, 6.18, 42.36], [2.7, 4.12, 42.19], [0.92, 6.18, 39.92], [2.7, 8.24, 39.74], [0.92, 6.18, 37.88], [0.92, 4.12, 37.88], [2.7, 4.12, 36.01], [0.92, 6.18, 35.84], [2.71, 8.22, 33.61], [0.97, 6.17, 33.39], [2.71, 8.24, 31.57], [2.85, 6.19, 31.46], [1.07, 6.25, 29.6], [2.71, 8.28, 29.59], [0.92, 2.07, 52.58], [2.7, 4.12, 52.42], [0.92, 2.06, 50.56], [0.92, 0.01, 50.62], [2.7, 0.01, 48.7], [0.93, 2.07, 48.52], [2.7, 0.01, 46.26], [0.92, 2.07, 46.09], [2.7, 0.01, 44.22], [2.7, 2.07, 44.22], [0.92, 2.07, 42.36], [2.7, 0.01, 42.19], [0.92, 2.07, 39.92], [2.7, 4.12, 39.74], [0.92, 2.07, 37.88], [0.92, 0.01, 37.88], [2.7, 0.01, 36.01], [0.92, 2.07, 35.84], [2.73, 4.13, 33.59], [0.91, 2.07, 33.38], [2.68, 4.13, 31.53], [2.68, 2.06, 31.49], [0.92, 2.03, 29.59], [2.58, 4.13, 29.56], [0.92, 10.29, 52.58], [2.7, 0.0, 52.42], [0.92, 10.29, 50.56], [0.92, 8.24, 50.62], [2.7, 8.24, 48.7], [0.93, 10.29, 48.52], [2.7, 8.24, 46.26], [0.92, 10.29, 46.09], [2.7, 8.24, 44.22], [2.7, 10.29, 44.22], [0.92, 10.29, 42.36], [2.7, 8.24, 42.19], [0.92, 10.29, 39.92], [2.7, 0.01, 39.74], [0.92, 10.29, 37.88], [0.92, 8.24, 37.88], [2.7, 8.24, 36.01], [0.92, 10.29, 35.84], [2.68, 0.02, 33.59], [0.88, 10.3, 33.4], [2.71, 0.0, 31.55], [2.61, 10.3, 31.56], [0.81, 10.28, 29.64], [2.77, 12.31, 29.55]], "relaxed_positions_A": [[0.0, 2.06, 7.9], [3.56, 12.33, 8.7], [1.78, 1.03, 9.43], [0.0, 12.34, 10.83], [1.78, 1.03, 11.57], [3.56, 2.06, 12.3], [1.78, 1.03, 13.77], [0.0, 2.06, 14.5], [0.0, 0.0, 15.22], [0.0, 2.06, 16.68], [0.0, 0.0, 17.41], [1.78, 1.03, 18.13], [0.0, 0.0, 19.59], [1.78, 1.03, 20.31], [0.0, 2.06, 21.04], [1.78, 1.08, 22.55], [3.57, 1.96, 23.38], [-0.02, 12.21, 23.9], [3.58, 1.91, 25.5], [-0.24, 0.18, 27.05], [1.89, 1.76, 27.51], [1.78, 5.14, 7.9], [1.78, 3.08, 8.7], [0.0, 4.11, 9.43], [1.78, 3.08, 10.83], [3.56, 4.11, 11.57], [1.78, 5.14, 12.3], [3.56, 4.11, 13.77], [1.78, 5.14, 14.5], [1.78, 3.09, 15.22], [1.78, 5.14, 16.68], [1.78, 3.09, 17.41], [3.56, 4.11, 18.13], [1.78, 3.09, 19.59], [0.0, 4.11, 20.31], [1.78, 5.14, 21.04], [3.58, 4.04, 22.49], [1.81, 5.08, 23.21], [1.8, 3.11, 24.04], [1.82, 5.27, 25.34], [1.89, 3.2, 26.13], [3.65, 4.19, 26.84], [0.0, 8.23, 7.9], [3.56, 6.16, 8.7], [1.78, 7.2, 9.43], [0.0, 6.17, 10.83], [1.78, 7.2, 11.57], [3.56, 8.23, 12.3], [1.78, 7.2, 13.77], [0.0, 8.23, 14.5], [0.0, 6.17, 15.22], [0.0, 8.23, 16.68], [0.0, 6.17, 17.41], [1.78, 7.2, 18.13], [0.0, 6.17, 19.59], [1.78, 7.2, 20.31], [0.0, 8.23, 21.04], [1.79, 7.4, 22.62], [3.58, 8.3, 23.26], [3.6, 6.12, 23.84], [-0.1, 8.15, 25.32], [3.62, 6.21, 25.97], [1.64, 7.21, 27.01], [1.78, 11.31, 7.9], [1.78, 9.25, 8.7], [0.0, 10.28, 9.43], [1.78, 9.25, 10.83], [3.56, 10.28, 11.57], [1.78, 11.31, 12.3], [3.56, 10.28, 13.77], [1.78, 11.31, 14.5], [1.78, 9.26, 15.22], [1.78, 11.31, 16.68], [1.78, 9.26, 17.41], [3.56, 10.28, 18.13], [1.78, 9.26, 19.59], [0.0, 10.28, 20.31], [1.78, 11.31, 21.04], [-0.02, 10.21, 22.44], [1.76, 11.37, 23.16], [1.71, 9.62, 24.25], [1.64, 11.63, 26.4], [1.73, 9.27, 26.28], [-0.08, 9.91, 27.17], [0.89, 6.44, 52.41], [2.67, 8.49, 52.25], [0.89, 6.44, 50.39], [0.88, 4.38, 50.44], [2.66, 4.38, 48.53], [0.89, 6.44, 48.35], [2.67, 4.38, 46.09], [0.89, 6.44, 45.92], [2.67, 4.38, 44.05], [2.67, 6.44, 44.05], [0.89, 6.44, 42.19], [2.67, 4.38, 42.01], [0.89, 6.44, 39.75], [2.67, 8.49, 39.57], [0.89, 6.44, 37.71], [0.89, 4.38, 37.71], [2.67, 4.38, 35.84], [0.89, 6.44, 35.67], [2.68, 8.55, 33.5], [0.92, 6.42, 33.28], [2.68, 8.47, 31.48], [2.74, 6.43, 31.53], [0.91, 6.54, 29.51], [2.67, 8.41, 29.5], [0.89, 2.33, 52.41], [2.67, 4.38, 52.25], [0.89, 2.32, 50.39], [0.88, 0.27, 50.44], [2.66, 0.27, 48.53], [0.89, 2.32, 48.35], [2.67, 0.27, 46.09], [0.89, 2.32, 45.92], [2.67, 0.27, 44.05], [2.67, 2.32, 44.05], [0.89, 2.32, 42.19], [2.67, 0.27, 42.01], [0.89, 2.32, 39.75], [2.67, 4.38, 39.57], [0.89, 2.32, 37.71], [0.89, 0.27, 37.71], [2.67, 0.27, 35.84], [0.89, 2.32, 35.67], [2.65, 4.28, 33.45], [0.81, 2.34, 33.17], [2.55, 4.39, 31.41], [2.36, 2.31, 31.13], [0.54, 2.75, 29.35], [2.41, 4.56, 29.42], [0.89, 10.55, 52.41], [2.67, 0.26, 52.25], [0.89, 10.55, 50.39], [0.88, 8.49, 50.44], [2.66, 8.49, 48.53], [0.89, 10.55, 48.35], [2.67, 8.49, 46.09], [0.89, 10.55, 45.92], [2.67, 8.49, 44.05], [2.67, 10.55, 44.05], [0.89, 10.55, 42.19], [2.67, 8.49, 42.01], [0.89, 10.55, 39.75], [2.67, 0.27, 39.57], [0.89, 10.55, 37.71], [0.89, 8.49, 37.71], [2.67, 8.49, 35.84], [0.89, 10.55, 35.67], [2.62, 0.33, 33.24], [0.92, 10.55, 33.22], [2.77, 0.28, 31.22], [2.73, 10.55, 31.36], [0.9, 10.23, 29.55], [3.31, 12.37, 29.01]], "largest_force_eV_per_A": 0.075}, "run_times": ["structure search with the learned potential PET-MAD and D3 (156 atoms): 383 s on 16 vCPUs (AMD EPYC).", "r²SCAN+rVV10 potentials and edges of a bulk crystal in our DFT code, 2 runs (3 to 6 atoms): 5 to 7 s each on 16 vCPUs (AMD EPYC, Intel Xeon).", "HSE06 band edges of a bulk crystal in our DFT code, 2 runs (3 to 6 atoms): 8 to 12 s each on 16 vCPUs (AMD EPYC, Intel Xeon).", "r²SCAN+rVV10 relaxation of a slab in our DFT code, 3 runs (72 to 156 atoms): 91 to 2,978 s each on 16 vCPUs (AMD EPYC, Intel Xeon).", "r²SCAN+rVV10 single point of a slab in our DFT code, 3 runs (72 to 156 atoms): 41 to 194 s each on 16 vCPUs (Intel Xeon)."]}